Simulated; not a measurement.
{"series": "Adsorption of AlMe2Cl on bixbyite Y₂O₃(111), beyond DFT", "what_changes": "how the surface is ended", "about": "These values are gathered from the members' own records, and the series may have further members that aren't given here. A pair of members is compared in the methods that have both. The methods disagree on it if two put it in opposite orders, each by more than any stated margin, and it's otherwise too close to tell if one is within that margin. Signs are counted likewise. A percentage is null where the mean size is within the margin. Agreement between methods doesn't show that they're right.", "quantities": [{"quantity": "adsorption energy, in eV", "methods_and_checks": ["Plane-wave PAW DFT, with one adsorbate in a periodic slab's cell. A learned potential proposed the poses, r²SCAN+rVV10 relaxed the best, and the other functionals took its lowest structure, which they relaxed again on metals and left as it was elsewhere, so another form may be lower in them. Each value is for the lowest structure found in which the adsorbate stays whole, counted from the clean slab and the free adsorbate, and is negative for binding. A member that reacted in every start, or in effect in its lowest structure, is missing. Reactions weren't searched for and no barrier was calculated, so a member with no remark on a lower product may be only metastable too. Members can also differ in their cell, as each one's coverage shows, and unlike surfaces in their slab's thickness and in how fully they're ended. The methods beyond DFT are single points on r²SCAN+rVV10's structures. The RPA takes the whole slab and PBEsol's orbitals, and rSE adds renormalised single excitations. A CCSD(T)-corrected value is RPA+rSE's on the slab, or failing that r²SCAN+rVV10's, plus CCSD(T)'s difference from it on a capped cluster."], "members": [{"member": "bare bixbyite Y₂O₃(111)", "note": "0.5 per nm²; Al bonded to the surface's O at 1.77 Å, with 1 Al–Cl bond much stretched; counted from the monomer, though its vapour can be largely dimers; in r²SCAN+rVV10 its class is unchecked against measurements; its own record has a doubt; in RPA+rSE its class is unchecked against measurements", "RPA+rSE": -3.45, "RPA": -3.39, "r²SCAN+rVV10": -3.6, "rev-vdW-DF2": -3.24, "RPBE-D3": -3.1, "HSE06-D3": -3.78, "ωB97M-V": -3.75}, {"member": "fluorinated bixbyite Y₂O₃(111), with 3.1 bridging F per nm²", "note": "0.5 per nm²; Cl bonded to the surface's Y at 2.80 Å; counted from the monomer, though its vapour can be largely dimers; in r²SCAN+rVV10 its class is unchecked against measurements; in RPA+rSE its class is unchecked against measurements", "RPA+rSE": -2.89, "RPA": -2.77, "r²SCAN+rVV10": -3.03, "rev-vdW-DF2": -2.64, "RPBE-D3": -2.5, "HSE06-D3": -3.2, "ωB97M-V": -3.07}, {"member": "hydroxylated bixbyite Y₂O₃(111), with 3.1 bridging OH per nm²", "note": "0.5 per nm²; Al bonded to the surface's O at 1.77 Å; counted from the monomer, though its vapour can be largely dimers; in r²SCAN+rVV10 its class is unchecked against measurements; in RPA+rSE its class is unchecked against measurements", "RPA+rSE": -3.22, "RPA": -3.09, "r²SCAN+rVV10": -3.38, "rev-vdW-DF2": -2.97, "RPBE-D3": -2.89, "HSE06-D3": -3.55, "ωB97M-V": -3.42}], "agreement": {"margin": 0.05, "all methods": {"on_each_member's_sign": {"agree": 3, "disagree": 0}, "on_each_pair's_order": {"agree": 3, "disagree": 0}}, "RPA against RPA+rSE": {"on_each_member's_sign": {"agree": 3, "disagree": 0}, "on_each_pair's_order": {"agree": 3, "disagree": 0}, "mean_difference": 0.103, "mean_absolute_difference_as_percent_of_the_mean_size": 3.2, "mean_absolute_difference_in_changes_between_members_as_percent_of_their_mean_size": 12.5}, "r²SCAN+rVV10 against RPA+rSE": {"on_each_member's_sign": {"agree": 3, "disagree": 0}, "on_each_pair's_order": {"agree": 3, "disagree": 0}, "mean_difference": -0.15, "mean_absolute_difference_as_percent_of_the_mean_size": 4.7, "mean_absolute_difference_in_changes_between_members_as_percent_of_their_mean_size": 3.6}, "rev-vdW-DF2 against RPA+rSE": {"on_each_member's_sign": {"agree": 3, "disagree": 0}, "on_each_pair's_order": {"agree": 3, "disagree": 0}, "mean_difference": 0.237, "mean_absolute_difference_as_percent_of_the_mean_size": 7.4, "mean_absolute_difference_in_changes_between_members_as_percent_of_their_mean_size": 7.1}, "RPBE-D3 against RPA+rSE": {"on_each_member's_sign": {"agree": 3, "disagree": 0}, "on_each_pair's_order": {"agree": 3, "disagree": 0}, "mean_difference": 0.357, "mean_absolute_difference_as_percent_of_the_mean_size": 11.2, "mean_absolute_difference_in_changes_between_members_as_percent_of_their_mean_size": 10.7}, "HSE06-D3 against RPA+rSE": {"on_each_member's_sign": {"agree": 3, "disagree": 0}, "on_each_pair's_order": {"agree": 3, "disagree": 0}, "mean_difference": -0.323, "mean_absolute_difference_as_percent_of_the_mean_size": 10.1, "mean_absolute_difference_in_changes_between_members_as_percent_of_their_mean_size": 3.6}, "ωB97M-V against RPA+rSE": {"on_each_member's_sign": {"agree": 3, "disagree": 0}, "on_each_pair's_order": {"agree": 3, "disagree": 0}, "mean_difference": -0.227, "mean_absolute_difference_as_percent_of_the_mean_size": 7.1, "mean_absolute_difference_in_changes_between_members_as_percent_of_their_mean_size": 21.4}}}]}